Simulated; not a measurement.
{"material": "Pnma SrHfO₃(010) on C2/m Al₂O₃(100)", "family": "junctions of semiconductors and insulators", "design": {"substrate": "Al2O3 C2/m", "film": "SrHfO3", "fit": 1}, "method": "One abrupt interface between two stoichiometric slabs in vacuum, at 0 K, with the film strained to the substrate. Indices are on the axes of each space group's standard setting. Each crystal was relaxed beforehand in r²SCAN+rVV10 in VASP. The learned potential PET-MAD ranked its faces and endings, and with D3 chose the arrangement, and but for magnetic metals and some other magnets set the film's thinning and inner displacements and each slab's far face, which DFT holds as they are. r²SCAN+rVV10 in our DFT code (PAW, 480 eV, dipole correction) relaxed up to 6 Å on each side of the interface, and the same atoms of each slab alone, for up to three pairs of endings. The values are those of the pair with the highest work of separation less the cost of its two cuts, which is the potential's less what the bare slabs gain in DFT. Band edges are those of the unstrained bulk crystals in HSE06, plus any spin–orbit shift from r²SCAN in VASP, lined up by the atoms' potentials in each slab's middle, and followed to the interface along any field there.", "check_against_measurements": {"summary": "The valence offsets were compared with published measurements on 103 pairs, whatever face was measured, and the conduction offsets on 40, many of them derived from measured gaps. They were 0.91 and 0.93 eV off (root mean square). Half of the valence offsets were within 0.38 eV, but 19 missed by over 1 eV, and the worst by 3.9 eV. Sorted afterwards, those with a face that is said to be made neutral by a partly filled plane, or with a warning of a field, did no better than predicting no change, and those with a gap of over 6 eV were about 1.2 eV off. The work and the dipole are unchecked. About a fifth of the library was added after this comparison: most of its magnets, ordered alloys and semimetals, every crystal of over 24 atoms, and those with Pr, Nd or a noble gas.", "properties": {"valence offset": {"bar": "missed, with a mean error in a change of 0.92 eV, against a bar of 0.35 and 1.76 for predicting no change", "least_change_taken_as_resolved": "0.95 eV"}, "conduction offset": {"bar": "missed, with a mean error in a change of 0.70 eV, against a bar of 0.35 and 1.42 for predicting no change", "least_change_taken_as_resolved": "0.95 eV"}}}, "known_limit": "Our DFT code often warns that a k-mesh, which is shifted off Γ, lacks the crystal's symmetry. For 107 bulk crystals with that warning, the HSE06 gaps were within 0.1 eV of VASP's. Its effect on the slabs is untested.", "warnings": ["Nothing tests how far the two crystals would react in time, or whether this interface could be grown. Other faces, endings or oxygen contents can give very different values."], "substrate": {"formula": "Al2O3", "space_group": "C2/m", "lattice_lengths_A": [11.754, 2.903, 5.61], "face": "(100)", "cells_in_the_ending": 1, "outer_planes_before_relaxing": "AlO₂, Al at 0.9 Å, O₂ at 2.0 Å", "on_the_relaxed_bare_face": "each element's outermost atom lies at a depth of 0.0 Å for O and 0.3 Å for Al", "hse06_gap_eV": 6.64, "r2scan_rvv10_gap_without_spin_orbit_coupling_eV": 5.57, "spin_orbit_coupling_included": false, "bare_ionisation_energy_eV": 7.94, "bare_electron_affinity_eV": 1.3}, "film": {"formula": "SrHfO3", "space_group": "Pnma", "lattice_lengths_A": [5.779, 8.146, 5.761], "face": "(010)", "cells_in_the_ending": 1, "outer_planes_before_relaxing": "Hf₂O₂, O₂ at 0.6 Å, Sr₂O₂ at 2.3 Å", "on_the_relaxed_bare_face": "each element's outermost atom lies at a depth of 0.0 Å for O, 0.3 Å for Hf and 2.2 Å for Sr", "note": "The lattice lengths are the unstrained crystal's, and the bare levels the strained film's.", "hse06_gap_eV": 5.74, "r2scan_rvv10_gap_without_spin_orbit_coupling_eV": 4.77, "spin_orbit_coupling_included": true, "bare_ionisation_energy_eV": 6.91, "bare_electron_affinity_eV": 1.17}, "fit": "1 cell of SrHfO₃(010) on 2 of Al₂O₃(100), with [001] along [001], in 32.6 Å² and 130 atoms; the film is strained by +0.5% and −2.6% in the plane and +0.9% along its normal", "values": {"valence_offset_eV": -0.04, "conduction_offset_eV": -0.94, "work_of_separation_J_per_m2": 2.13, "shortest_distance_across_A": 1.92, "interface_dipole_eV": -1.07, "alignment": "between types I and II, as the two valence edges are nearly level"}, "standard_errors": {}, "definitions": {"valence_offset_eV": "The film's valence edge less the substrate's.", "conduction_offset_eV": "The film's conduction edge less the substrate's.", "work_of_separation_J_per_m2": "The energy to part the interface into two relaxed slabs, with the film still strained.", "shortest_distance_across_A": "The shortest distance between an atom of the substrate and one of the film.", "interface_dipole_eV": "How far joining raises the film's levels against the substrate's, from where a common vacuum level puts them."}, "search": ["the learned potential PET-MAD, with D3's dispersion, relaxed 32 placings of 2 pairs of endings, and has a work of separation of 2.12 J/m² for this one", "Al₂O₃ ends, before relaxing and in one cell of its face, in AlO₂, Al at 0.9 Å, O₂ at 2.0 Å", "SrHfO₃ ends, before relaxing and in one cell of its face, in Hf₂O₂, O₂ at 0.6 Å, Sr₂O₂ at 2.3 Å"], "other_endings": ["in the same DFT with SrHfO₃ ending in Sr₂O₂, Hf₂O₂ at 1.9 Å, O₂ at 2.3 Å, which ranks 1.27 J/m² behind: valence offset +0.82 eV, conduction offset −0.07 eV, dipole −1.99 eV and work of separation 0.85 J/m², with a bare ionisation energy of 5.12 eV for SrHfO₃ and O–Al nearest across (its joined cell's furthest atom, of Al, moved 0.34 Å)"], "bonding": "shortest distance across 1.92 Å (O–Al, the film's atom first); contacts within 1.17 times their covalent radii and 0.7 Å of both atoms' shortest: O–Al 6.1 per nm² at 1.92 Å, Hf–O 6.1 per nm² at 2.18–2.19 Å", "structure": {"cell_A": [[0.0, 5.61, 0.0], [-5.806, 0.0, 0.0], [0.0, 0.0, 56.0]], "symbols": "O O Al Al O O Al Al O O O O Al Al O O Al Al O O O O Al Al O O Al Al O O O O Al Al O O Al Al O O O O Al Al O O Al Al O O O O Al Al O O Al Al O O O O Al Al O O Al Al O O O O Al Al O O Al Al O O Sr Sr O O O O Hf Hf O O Sr Sr O O O O Hf Hf O O Sr Sr O O O O Hf Hf O O Sr Sr O O O O Hf Hf O O Sr Sr O O O O Hf Hf O O", "substrate_atoms": 80, "positions_from_the_learned_potential_A": [[-1.45, 1.14, 7.17], [-1.45, 4.31, 7.2], [-2.9, 5.53, 7.43], [-1.45, 2.72, 8.01], [-2.9, 2.7, 9.03], [-2.9, 5.56, 9.25], [-1.45, 5.52, 10.22], [-2.9, 2.8, 10.91], [-1.45, 3.97, 11.0], [-1.45, 1.45, 11.11], [-2.9, 2.64, 12.85], [-0.0, 0.11, 12.98], [-1.45, 1.28, 13.02], [-2.9, 4.16, 13.79], [-1.45, 4.11, 14.77], [-1.45, 1.41, 14.88], [-2.9, 1.36, 15.87], [-1.45, 4.23, 16.63], [-2.9, 5.41, 16.68], [-0.0, 2.88, 16.8], [-1.45, 4.06, 18.56], [-1.45, 1.53, 18.68], [-2.9, 2.71, 18.73], [-1.45, 5.59, 19.49], [-2.9, 5.54, 20.48], [-2.9, 2.83, 20.59], [-1.45, 2.78, 21.57], [-2.9, 0.05, 22.34], [-1.45, 1.23, 22.38], [-1.45, 4.31, 22.51], [-2.9, 5.48, 24.27], [-5.81, 2.95, 24.38], [-1.45, 4.13, 24.41], [-2.9, 1.4, 25.21], [-1.45, 1.37, 26.2], [-1.45, 4.23, 26.27], [-0.0, 4.12, 27.23], [-1.45, 1.38, 28.09], [-0.0, 2.59, 28.05], [-5.8, 0.0, 28.25], [-4.35, 1.14, 7.17], [-4.35, 4.31, 7.2], [-5.81, 5.53, 7.43], [-4.35, 2.72, 8.01], [-5.81, 2.7, 9.03], [-5.8, 5.56, 9.25], [-4.35, 5.52, 10.22], [-5.8, 2.8, 10.91], [-4.35, 3.97, 11.0], [-4.35, 1.45, 11.11], [-5.81, 2.64, 12.85], [-2.9, 0.11, 12.98], [-4.35, 1.28, 13.02], [0.0, 4.16, 13.79], [-4.35, 4.11, 14.77], [-4.35, 1.41, 14.88], [0.0, 1.36, 15.87], [-4.35, 4.23, 16.63], [0.0, 5.41, 16.68], [-2.9, 2.88, 16.8], [-4.35, 4.06, 18.56], [-4.35, 1.53, 18.68], [0.0, 2.71, 18.73], [-4.35, 5.59, 19.49], [0.0, 5.54, 20.48], [0.0, 2.83, 20.59], [-4.35, 2.78, 21.57], [0.0, 0.05, 22.34], [-4.35, 1.23, 22.38], [-4.35, 4.31, 22.51], [-5.8, 5.49, 24.27], [-2.9, 2.94, 24.37], [-4.35, 4.12, 24.41], [-5.8, 1.4, 25.21], [-4.35, 1.37, 26.2], [-4.35, 4.23, 26.27], [-2.9, 4.29, 27.24], [-4.35, 1.41, 28.09], [-2.9, 2.79, 28.24], [-2.91, 0.2, 28.08], [-5.56, 2.72, 48.71], [-2.66, 0.07, 48.7], [-3.05, 2.49, 48.82], [-0.15, 0.3, 48.83], [-4.05, 4.5, 47.03], [-1.15, 3.9, 47.03], [-5.79, 5.59, 46.81], [-2.88, 2.81, 46.81], [-1.73, 1.1, 46.54], [-4.64, 1.69, 46.54], [-0.18, 2.76, 44.71], [-3.09, 0.03, 44.7], [-2.79, 3.15, 44.72], [-5.7, 5.25, 44.72], [-4.57, 1.62, 42.96], [-1.67, 1.17, 42.95], [-2.9, 2.8, 42.67], [-5.8, 5.6, 42.67], [-1.23, 3.98, 42.38], [-4.12, 4.43, 42.39], [-5.62, 2.84, 40.62], [-2.72, 5.56, 40.62], [-3.01, 2.43, 40.62], [-0.08, 0.35, 40.62], [-4.13, 4.43, 38.84], [-1.23, 3.98, 38.86], [-5.8, 5.6, 38.56], [-2.9, 2.8, 38.56], [-1.67, 1.17, 38.29], [-4.57, 1.62, 38.27], [-0.17, 2.76, 36.51], [-3.08, 0.04, 36.51], [-2.78, 3.17, 36.51], [-5.72, 5.25, 36.51], [-4.56, 1.62, 34.77], [-1.67, 1.18, 34.76], [-2.9, 2.8, 34.46], [-0.0, 0.0, 34.46], [-1.23, 3.98, 34.16], [-4.13, 4.43, 34.17], [-5.66, 2.85, 32.38], [-2.76, 5.56, 32.38], [-2.96, 2.39, 32.41], [-0.06, 0.42, 32.41], [-4.27, 4.26, 30.78], [-1.37, 4.16, 30.78], [-5.76, 5.58, 30.42], [-2.86, 2.83, 30.42], [-1.46, 1.37, 30.03], [-4.36, 1.45, 30.02]], "relaxed_positions_A": [[-1.45, 1.14, 7.17], [-1.45, 4.31, 7.2], [-2.9, 5.53, 7.43], [-1.45, 2.72, 8.01], [-2.9, 2.7, 9.03], [-2.9, 5.56, 9.25], [-1.45, 5.52, 10.22], [-2.9, 2.8, 10.91], [-1.45, 3.97, 11.0], [-1.45, 1.45, 11.11], [-2.9, 2.64, 12.85], [0.0, 0.11, 12.98], [-1.45, 1.28, 13.02], [-2.9, 4.16, 13.79], [-1.45, 4.11, 14.77], [-1.45, 1.41, 14.88], [-2.9, 1.36, 15.87], [-1.45, 4.23, 16.63], [-2.9, 5.41, 16.68], [0.0, 2.88, 16.8], [-1.45, 4.06, 18.56], [-1.45, 1.53, 18.68], [-2.9, 2.71, 18.73], [-1.45, 5.59, 19.49], [-2.9, 5.54, 20.48], [-2.9, 2.83, 20.59], [-1.45, 2.78, 21.57], [-2.9, 0.05, 22.34], [-1.45, 1.23, 22.38], [-1.45, 4.31, 22.51], [-2.9, 5.48, 24.27], [-5.8, 2.95, 24.39], [-1.45, 4.12, 24.42], [-2.9, 1.4, 25.22], [-1.45, 1.37, 26.21], [-1.45, 4.23, 26.28], [-0.0, 4.12, 27.24], [-1.45, 1.38, 28.11], [-0.0, 2.59, 28.07], [-5.8, 0.01, 28.25], [-4.35, 1.14, 7.17], [-4.35, 4.31, 7.2], [-5.81, 5.53, 7.43], [-4.35, 2.72, 8.01], [-5.81, 2.7, 9.03], [-5.8, 5.56, 9.25], [-4.35, 5.52, 10.22], [-5.8, 2.8, 10.91], [-4.35, 3.97, 11.0], [-4.35, 1.45, 11.11], [-5.81, 2.64, 12.85], [-2.9, 0.11, 12.98], [-4.35, 1.28, 13.02], [0.0, 4.16, 13.79], [-4.35, 4.11, 14.77], [-4.35, 1.41, 14.88], [0.0, 1.36, 15.87], [-4.35, 4.23, 16.63], [0.0, 5.41, 16.68], [-2.9, 2.88, 16.8], [-4.35, 4.06, 18.56], [-4.35, 1.53, 18.68], [0.0, 2.71, 18.73], [-4.35, 5.59, 19.49], [0.0, 5.54, 20.48], [0.0, 2.83, 20.59], [-4.35, 2.78, 21.57], [0.0, 0.05, 22.34], [-4.35, 1.23, 22.38], [-4.35, 4.31, 22.51], [-5.8, 5.49, 24.27], [-2.9, 2.94, 24.38], [-4.35, 4.12, 24.42], [-5.8, 1.4, 25.23], [-4.35, 1.37, 26.21], [-4.35, 4.23, 26.28], [-2.9, 4.29, 27.25], [-4.35, 1.4, 28.11], [-2.9, 2.79, 28.24], [-2.91, 0.2, 28.1], [-5.57, 2.72, 48.72], [-2.67, 0.07, 48.71], [-3.07, 2.49, 48.83], [-0.16, 0.31, 48.83], [-4.07, 4.5, 47.03], [-1.16, 3.9, 47.04], [-5.8, 5.59, 46.82], [-2.9, 2.81, 46.82], [-1.75, 1.1, 46.55], [-4.65, 1.69, 46.54], [-0.2, 2.77, 44.71], [-3.1, 0.03, 44.71], [-2.8, 3.15, 44.72], [-5.71, 5.25, 44.72], [-4.58, 1.62, 42.97], [-1.69, 1.17, 42.95], [-2.91, 2.8, 42.68], [-5.82, 5.6, 42.68], [-1.24, 3.98, 42.38], [-4.14, 4.43, 42.4], [-5.64, 2.84, 40.62], [-2.73, 5.56, 40.62], [-3.03, 2.43, 40.62], [-0.09, 0.35, 40.62], [-4.14, 4.43, 38.84], [-1.24, 3.98, 38.86], [-5.81, 5.6, 38.57], [-2.91, 2.8, 38.57], [-1.69, 1.17, 38.29], [-4.58, 1.62, 38.27], [-0.19, 2.76, 36.51], [-3.09, 0.04, 36.51], [-2.8, 3.17, 36.51], [-5.73, 5.25, 36.51], [-4.58, 1.62, 34.77], [-1.67, 1.18, 34.76], [-2.91, 2.8, 34.47], [-0.01, 0.0, 34.47], [-1.24, 3.99, 34.16], [-4.14, 4.42, 34.17], [-5.67, 2.85, 32.39], [-2.77, 5.56, 32.39], [-2.96, 2.39, 32.42], [-0.06, 0.42, 32.42], [-4.28, 4.25, 30.79], [-1.38, 4.16, 30.79], [-5.76, 5.58, 30.43], [-2.86, 2.84, 30.43], [-1.45, 1.37, 30.04], [-4.36, 1.44, 30.03]], "largest_force_eV_per_A": 0.012}, "run_times": ["structure search with the learned potential PET-MAD and D3 (130 atoms): 209 s on 16 vCPUs (Intel Xeon).", "r²SCAN+rVV10 potentials and edges of a bulk crystal in our DFT code, 2 runs (10 to 20 atoms): 5 to 13 s each on 16 vCPUs (AMD EPYC, Intel Xeon).", "HSE06 band edges of a bulk crystal in our DFT code (10 atoms): 27 s on 16 vCPUs (Intel Xeon).", "HSE06 band edges of a bulk crystal in our DFT code (20 atoms): 32 s on 60 vCPUs (AMD EPYC).", "r²SCAN+rVV10 relaxation of a slab in our DFT code, 5 runs (50 to 130 atoms): 52 to 764 s each on 16 vCPUs (AMD EPYC).", "r²SCAN+rVV10 single point of a slab in our DFT code, 5 runs (50 to 130 atoms): 35 to 132 s each on 16 vCPUs (AMD EPYC)."]}